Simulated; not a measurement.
{"series": "Adsorption of Pt(MeCp)Me3 on fluorinated crystalline oxides", "what_changes": "the oxide", "about": "These values are gathered from the members' own records, and the series may have further members that aren't given here. A pair of members is compared in the methods that have both. The methods disagree on it if two put it in opposite orders, each by more than any stated margin, and it's otherwise too close to tell if one is within that margin. Signs are counted likewise. A percentage is null where the mean size is within the margin. Agreement between methods doesn't show that they're right.", "quantities": [{"quantity": "adsorption energy, in eV", "methods_and_checks": ["Plane-wave PAW DFT, with one adsorbate in a periodic slab's cell. A learned potential proposed the poses, r²SCAN+rVV10 relaxed the best, and the other functionals took its lowest structure, which they relaxed again on metals and left as it was elsewhere, so another form may be lower in them. Each value is for the lowest structure found in which the adsorbate stays whole, counted from the clean slab and the free adsorbate, and is negative for binding. A member that reacted in every start, or in effect in its lowest structure, is missing. Reactions weren't searched for and no barrier was calculated, so a member with no remark on a lower product may be only metastable too. Members can also differ in their cell, as each one's coverage shows, and unlike surfaces in their slab's thickness and in how fully they're ended."], "members": [{"member": "fluorinated α-Al₂O₃(0001), with 15.3 bridging F per nm²", "note": "0.7 per nm²; no bond to the surface; its class is unchecked against measurements", "r²SCAN+rVV10": -0.47, "rev-vdW-DF2": -0.4, "RPBE-D3": -0.51, "HSE06-D3": -0.62, "ωB97M-V": -0.53}, {"member": "fluorinated anatase TiO₂(101), with 5.2 terminal F and 5.2 bridging F per nm²", "note": "0.9 per nm²; no bond to the surface; its class is unchecked against measurements; its own record has a doubt", "r²SCAN+rVV10": -0.79, "rev-vdW-DF2": -0.76, "RPBE-D3": -0.84, "HSE06-D3": -0.65}, {"member": "fluorinated wurtzite ZnO(10-10), with 11.9 F per nm²", "note": "0.7 per nm²; Pt bonded to the surface's Zn at 2.62 Å, with 1 Zn–O bond of the slab opened; counted from a metastable form of the clean slab; its class is unchecked against measurements", "r²SCAN+rVV10": -1.03, "rev-vdW-DF2": -0.82, "RPBE-D3": -0.97, "HSE06-D3": -0.95, "ωB97M-V": -0.97}, {"member": "fluorinated β-Ga₂O₃(010), with 2.9 terminal F and 8.7 bridging F per nm²", "note": "0.7 per nm²; C bonded to the surface's Ga at 2.08 Å, with 1 Ga–F bond of the slab opened; counted from a metastable form of the clean slab; its class is unchecked against measurements", "r²SCAN+rVV10": -1.49, "rev-vdW-DF2": -1.27, "RPBE-D3": -1.14, "HSE06-D3": -1.4, "ωB97M-V": -1.33}, {"member": "fluorinated bixbyite Y₂O₃(111), with 3.1 bridging F per nm²", "note": "0.5 per nm²; C partly bonded to the surface's Y at 3.10 Å; its class is unchecked against measurements", "r²SCAN+rVV10": -1.19, "rev-vdW-DF2": -0.99, "RPBE-D3": -1.09, "HSE06-D3": -1.41, "ωB97M-V": -1.22}, {"member": "fluorinated monoclinic ZrO₂(-111), with 18.0 F per nm²", "note": "0.8 per nm²; H partly bonded to the surface's Zr at 2.53 Å, with 1 Zr–F bond of the slab opened; counted from a metastable form of the clean slab; its class is unchecked against measurements", "r²SCAN+rVV10": -0.76, "rev-vdW-DF2": -0.58, "RPBE-D3": -0.66, "HSE06-D3": -0.96, "ωB97M-V": -0.8}, {"member": "fluorinated bixbyite In₂O₃(111), with 3.4 bridging F per nm²", "note": "0.6 per nm²; no bond to the surface; its class is unchecked against measurements", "r²SCAN+rVV10": -1.27, "rev-vdW-DF2": -1.0, "RPBE-D3": -0.99, "HSE06-D3": -1.3, "ωB97M-V": -1.24}, {"member": "fluorinated rutile SnO₂(110), with 4.7 terminal F and 4.7 bridging F per nm²", "note": "0.8 per nm²; no bond to the surface; on a denser k-mesh than usual; this state may have a partly filled band, so its energy may depend more than usual on the coverage; its class is unchecked against measurements; its own record has a doubt", "r²SCAN+rVV10": -1.23, "rev-vdW-DF2": -1.4, "RPBE-D3": -1.37}, {"member": "fluorinated monoclinic HfO₂(-111), with 18.3 F per nm²", "note": "0.8 per nm²; H partly bonded to the surface's Hf at 2.52 Å, with 1 Hf–F bond of the slab opened; counted from a metastable form of the clean slab; its class is unchecked against measurements", "r²SCAN+rVV10": -0.77, "rev-vdW-DF2": -0.56, "RPBE-D3": -0.62, "HSE06-D3": -0.94, "ωB97M-V": -0.79}], "agreement": {"margin": 0.05, "all methods": {"on_each_member's_sign": {"agree": 9, "disagree": 0}, "on_each_pair's_order": {"agree": 24, "disagree": 4, "too_close_to_tell": 8}}, "rev-vdW-DF2 against r²SCAN+rVV10": {"on_each_member's_sign": {"agree": 9, "disagree": 0}, "on_each_pair's_order": {"agree": 29, "disagree": 1, "too_close_to_tell": 6}, "mean_difference": 0.136, "mean_absolute_difference_as_percent_of_the_mean_size": 17.3, "mean_absolute_difference_in_changes_between_members_as_percent_of_their_mean_size": 38.1}, "RPBE-D3 against r²SCAN+rVV10": {"on_each_member's_sign": {"agree": 9, "disagree": 0}, "on_each_pair's_order": {"agree": 27, "disagree": 2, "too_close_to_tell": 7}, "mean_difference": 0.09, "mean_absolute_difference_as_percent_of_the_mean_size": 14.1, "mean_absolute_difference_in_changes_between_members_as_percent_of_their_mean_size": 48.6}, "HSE06-D3 against r²SCAN+rVV10": {"on_each_member's_sign": {"agree": 8, "disagree": 0}, "on_each_pair's_order": {"agree": 20, "disagree": 1, "too_close_to_tell": 7}, "mean_difference": -0.0575, "mean_absolute_difference_as_percent_of_the_mean_size": 13.9, "mean_absolute_difference_in_changes_between_members_as_percent_of_their_mean_size": 43.3}, "ωB97M-V against r²SCAN+rVV10": {"on_each_member's_sign": {"agree": 7, "disagree": 0}, "on_each_pair's_order": {"agree": 19, "disagree": 0, "too_close_to_tell": 2}, "mean_difference": 0.0143, "mean_absolute_difference_as_percent_of_the_mean_size": 5.7, "mean_absolute_difference_in_changes_between_members_as_percent_of_their_mean_size": 20.4}}}]}